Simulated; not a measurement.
{"series": "The 180° wall on (010), with the tetragonal pattern reversed and the polar layers in register, which is locally Pbca, moving so that the threefold oxygens pass through the cations' plane, into the next tetrahedron along c, with Mg in place of a cation, with a charge of −2, at (0, 0, 0) of the non-polar parent's cell, in a supercell of 168 sites", "what_changes": "the crystal", "about": "These values are gathered from the members' own records, and the series may have further members that aren't given here. A pair of members is compared in the methods that have both. The methods disagree on it if two put it in opposite orders, each by more than any stated margin, and it's otherwise too close to tell if one is within that margin. Signs are counted likewise. A percentage is null where the mean size is within the margin. Agreement between methods doesn't show that they're right.", "quantities": [{"quantity": "the defect's binding energy to the wall, in eV", "methods_and_checks": ["Plane-wave PAW DFT at 0 K in the DFT code. The structures are r²SCAN+rVV10's, and the other methods are single points on those, scaled to their own lattices. No measured binding energy was found. In cells of 1.5 to 2.25 times the area, those of 54 cases in wurtzites changed on average by 7% of their mean size (one more took another form), three in PbTiO₃ by 27% and nine in HfO₂ by 23%."], "members": [{"member": "HfO₂", "r²SCAN+rVV10": 0.039, "r²SCAN": 0.041, "PBEsol": 0.039, "LDA": 0.036, "HSE06": 0.043}, {"member": "Hf₀.₅Zr₀.₅O₂ (ordered, in planes that alternate along c)", "r²SCAN+rVV10": 0.038, "r²SCAN": 0.04, "PBEsol": 0.038, "LDA": 0.035, "HSE06": 0.041}, {"member": "ZrO₂", "r²SCAN+rVV10": 0.039, "r²SCAN": 0.042, "PBEsol": 0.039, "LDA": 0.035, "HSE06": 0.045}], "agreement": {"margin": 0.02, "all methods": {"on_each_member's_sign": {"agree": 3, "disagree": 0}, "on_each_pair's_order": {"agree": 0, "disagree": 0, "too_close_to_tell": 3}}, "r²SCAN against r²SCAN+rVV10": {"on_each_member's_sign": {"agree": 3, "disagree": 0}, "on_each_pair's_order": {"agree": 0, "disagree": 0, "too_close_to_tell": 3}, "mean_difference": 0.00233, "mean_absolute_difference_as_percent_of_the_mean_size": 6.0, "mean_absolute_difference_in_changes_between_members_as_percent_of_their_mean_size": null}, "PBEsol against r²SCAN+rVV10": {"on_each_member's_sign": {"agree": 3, "disagree": 0}, "on_each_pair's_order": {"agree": 0, "disagree": 0, "too_close_to_tell": 3}, "mean_difference": 0.0, "mean_absolute_difference_as_percent_of_the_mean_size": 0.0, "mean_absolute_difference_in_changes_between_members_as_percent_of_their_mean_size": null}, "LDA against r²SCAN+rVV10": {"on_each_member's_sign": {"agree": 3, "disagree": 0}, "on_each_pair's_order": {"agree": 0, "disagree": 0, "too_close_to_tell": 3}, "mean_difference": -0.00333, "mean_absolute_difference_as_percent_of_the_mean_size": 8.6, "mean_absolute_difference_in_changes_between_members_as_percent_of_their_mean_size": null}, "HSE06 against r²SCAN+rVV10": {"on_each_member's_sign": {"agree": 3, "disagree": 0}, "on_each_pair's_order": {"agree": 0, "disagree": 0, "too_close_to_tell": 3}, "mean_difference": 0.00433, "mean_absolute_difference_as_percent_of_the_mean_size": 11.2, "mean_absolute_difference_in_changes_between_members_as_percent_of_their_mean_size": null}}}, {"quantity": "the barrier of the step through the defect, as the mean of its two directions, less the clean wall's, in eV", "methods_and_checks": ["Plane-wave PAW DFT at 0 K in the DFT code. The structures are r²SCAN+rVV10's, and the other methods are single points on those, scaled to their own lattices. These barriers are for a periodic cell, and none has been checked against a measurement. In AlN eight defects' effects on one changed by 100% of their mean size, on average, in a cell of twice the area."], "members": [{"member": "HfO₂", "r²SCAN+rVV10": 0.147, "r²SCAN": 0.17, "PBEsol": 0.15, "LDA": 0.12, "HSE06": 0.17}, {"member": "Hf₀.₅Zr₀.₅O₂ (ordered, in planes that alternate along c)", "r²SCAN+rVV10": 0.14, "r²SCAN": 0.162, "PBEsol": 0.143, "LDA": 0.114, "HSE06": 0.166}, {"member": "ZrO₂", "r²SCAN+rVV10": 0.09, "r²SCAN": 0.108, "PBEsol": 0.1, "LDA": 0.074, "HSE06": 0.119}], "agreement": {"margin": 0.02, "all methods": {"on_each_member's_sign": {"agree": 3, "disagree": 0}, "on_each_pair's_order": {"agree": 2, "disagree": 0, "too_close_to_tell": 1}}, "r²SCAN against r²SCAN+rVV10": {"on_each_member's_sign": {"agree": 3, "disagree": 0}, "on_each_pair's_order": {"agree": 2, "disagree": 0, "too_close_to_tell": 1}, "mean_difference": 0.021, "mean_absolute_difference_as_percent_of_the_mean_size": 16.7, "mean_absolute_difference_in_changes_between_members_as_percent_of_their_mean_size": 8.8}, "PBEsol against r²SCAN+rVV10": {"on_each_member's_sign": {"agree": 3, "disagree": 0}, "on_each_pair's_order": {"agree": 2, "disagree": 0, "too_close_to_tell": 1}, "mean_difference": 0.00533, "mean_absolute_difference_as_percent_of_the_mean_size": 4.2, "mean_absolute_difference_in_changes_between_members_as_percent_of_their_mean_size": 12.3}, "LDA against r²SCAN+rVV10": {"on_each_member's_sign": {"agree": 3, "disagree": 0}, "on_each_pair's_order": {"agree": 2, "disagree": 0, "too_close_to_tell": 1}, "mean_difference": -0.023, "mean_absolute_difference_as_percent_of_the_mean_size": 18.3, "mean_absolute_difference_in_changes_between_members_as_percent_of_their_mean_size": 19.3}, "HSE06 against r²SCAN+rVV10": {"on_each_member's_sign": {"agree": 3, "disagree": 0}, "on_each_pair's_order": {"agree": 2, "disagree": 0, "too_close_to_tell": 1}, "mean_difference": 0.026, "mean_absolute_difference_as_percent_of_the_mean_size": 20.7, "mean_absolute_difference_in_changes_between_members_as_percent_of_their_mean_size": 10.5}}}, {"quantity": "the highest climb to pass the defect, in the harder direction, less the clean wall's barrier, in eV", "methods_and_checks": ["Plane-wave PAW DFT at 0 K in the DFT code. The structures are r²SCAN+rVV10's, and the other methods are single points on those, scaled to their own lattices. These barriers are for a periodic cell, and none has been checked against a measurement. In AlN eight defects' effects on one changed by 100% of their mean size, on average, in a cell of twice the area."], "members": [{"member": "HfO₂", "r²SCAN+rVV10": 0.177, "r²SCAN": 0.196, "PBEsol": 0.177, "LDA": 0.164, "HSE06": 0.192}, {"member": "Hf₀.₅Zr₀.₅O₂ (ordered, in planes that alternate along c)", "r²SCAN+rVV10": 0.168, "r²SCAN": 0.186, "PBEsol": 0.169, "LDA": 0.144, "HSE06": 0.187}, {"member": "ZrO₂", "r²SCAN+rVV10": 0.115, "r²SCAN": 0.13, "PBEsol": 0.122, "LDA": 0.109, "HSE06": 0.138}], "agreement": {"margin": 0.02, "all methods": {"on_each_member's_sign": {"agree": 3, "disagree": 0}, "on_each_pair's_order": {"agree": 2, "disagree": 0, "too_close_to_tell": 1}}, "r²SCAN against r²SCAN+rVV10": {"on_each_member's_sign": {"agree": 3, "disagree": 0}, "on_each_pair's_order": {"agree": 2, "disagree": 0, "too_close_to_tell": 1}, "mean_difference": 0.0173, "mean_absolute_difference_as_percent_of_the_mean_size": 11.3, "mean_absolute_difference_in_changes_between_members_as_percent_of_their_mean_size": 6.5}, "PBEsol against r²SCAN+rVV10": {"on_each_member's_sign": {"agree": 3, "disagree": 0}, "on_each_pair's_order": {"agree": 2, "disagree": 0, "too_close_to_tell": 1}, "mean_difference": 0.00267, "mean_absolute_difference_as_percent_of_the_mean_size": 1.7, "mean_absolute_difference_in_changes_between_members_as_percent_of_their_mean_size": 11.3}, "LDA against r²SCAN+rVV10": {"on_each_member's_sign": {"agree": 3, "disagree": 0}, "on_each_pair's_order": {"agree": 2, "disagree": 0, "too_close_to_tell": 1}, "mean_difference": -0.0143, "mean_absolute_difference_as_percent_of_the_mean_size": 9.3, "mean_absolute_difference_in_changes_between_members_as_percent_of_their_mean_size": 29.0}, "HSE06 against r²SCAN+rVV10": {"on_each_member's_sign": {"agree": 3, "disagree": 0}, "on_each_pair's_order": {"agree": 2, "disagree": 0, "too_close_to_tell": 1}, "mean_difference": 0.019, "mean_absolute_difference_as_percent_of_the_mean_size": 12.4, "mean_absolute_difference_in_changes_between_members_as_percent_of_their_mean_size": 12.9}}}]}